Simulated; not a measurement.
{"material": "Pm-3m Ca₃PN(110) on Fm-3m Li₃Sb(110)", "family": "junctions of semiconductors and insulators", "design": {"substrate": "Li3Sb", "film": "Ca3PN", "fit": 1}, "method": "One abrupt interface between two stoichiometric slabs in vacuum, at 0 K, with the film strained to the substrate. Each crystal was relaxed beforehand in r²SCAN+rVV10 in VASP. The learned potential PET-MAD ranked its faces and endings, and with D3 chose the arrangement, and but for a ferromagnet set the film's thinning and inner displacements and each slab's far face, which DFT holds as they are. r²SCAN+rVV10 in our DFT code (PAW, 480 eV, dipole correction) relaxed up to 6 Å on each side of the interface, and the same atoms of each slab alone, for up to three pairs of endings. The values are those of the pair with the highest work of separation less what its two cuts cost in the potential. Band edges are those of the unstrained bulk crystals in HSE06, plus any spin–orbit shift from r²SCAN in VASP, lined up by the atoms' potentials in each slab's middle, and followed to the interface along any field there.", "check_against_measurements": {"summary": "The valence offsets were compared with published measurements on 103 pairs, whatever face was measured, and the conduction offsets on 40, many of them derived from measured gaps. They were 0.91 and 0.93 eV off (root mean square). Half of the valence offsets were within 0.38 eV, but 19 missed by over 1 eV, and the worst by 3.9 eV. Sorted afterwards, those with a face that is said to be made neutral by a partly filled plane, or with a warning of a field, did no better than predicting no change, and those with a gap of over 6 eV were about 1.2 eV off. The work and the dipole are unchecked. About a fifth of the library was added after this comparison: most of its magnets, ordered alloys and semimetals, every crystal of over 24 atoms, and those with Pr, Nd or a noble gas.", "properties": {"valence offset": {"bar": "missed, with a mean error in a change of 0.92 eV, against a bar of 0.35 and 1.76 for predicting no change", "least_change_taken_as_resolved": "0.95 eV"}, "conduction offset": {"bar": "missed, with a mean error in a change of 0.70 eV, against a bar of 0.35 and 1.42 for predicting no change", "least_change_taken_as_resolved": "0.95 eV"}}}, "known_limit": "An outer plane is only partly filled on Ca₃PN(110) (which keeps Ca of a plane of Ca₂). Such a face's bare levels may be far from a real surface's, and so may the line-up where the crystals hardly bond. The comparison with measurements didn't count these among its partly filled polar planes. Our DFT code often warns that a k-mesh, which is shifted off Γ, lacks the crystal's symmetry. For 107 bulk crystals with that warning, the HSE06 gaps were within 0.1 eV of VASP's. Its effect on the slabs is untested.", "warnings": ["Nothing tests whether the two crystals would react, or whether this interface could be grown. Other faces, endings or oxygen contents can give very different values."], "caution": "Some of these results are doubtful; see the notes after them.", "substrate": {"formula": "Li3Sb", "space_group": "Fm-3m", "lattice_lengths_A": [6.526, 6.526, 6.526], "face": "(110)", "cells_in_the_ending": 1, "outer_planes_before_relaxing": "Li₃Sb, Li₃Sb at 2.3 Å", "hse06_gap_eV": 1.03, "spin_orbit_coupling_included": true, "bare_ionisation_energy_eV": 4.38, "bare_electron_affinity_eV": 3.35}, "film": {"formula": "Ca3PN", "space_group": "Pm-3m", "lattice_lengths_A": [4.697, 4.697, 4.697], "face": "(110)", "cells_in_the_ending": 1, "outer_planes_before_relaxing": "Ca, CaPN at 1.7 Å", "hse06_gap_eV": 1.62, "spin_orbit_coupling_included": false, "bare_ionisation_energy_eV": 1.99, "bare_electron_affinity_eV": 0.37}, "fit": "1 cell of Ca₃PN(110) on 1 of Li₃Sb(110), with [001] along [1-10], in 30.1 Å² and 75 atoms; the film is strained by −1.8% and −1.8% in the plane and +1.0% along its normal", "values": {"valence_offset_eV": 0.52, "conduction_offset_eV": 1.11, "work_of_separation_J_per_m2": 0.92, "shortest_distance_across_A": 2.01, "interface_dipole_eV": -1.87, "alignment": "staggered (type II), with the lower conduction edge in Li₃Sb and the higher valence edge in Ca₃PN"}, "standard_errors": {}, "definitions": {"valence_offset_eV": "The film's valence edge less the substrate's.", "conduction_offset_eV": "The film's conduction edge less the substrate's.", "work_of_separation_J_per_m2": "The energy to part the interface into two relaxed slabs, with the film still strained.", "shortest_distance_across_A": "The shortest distance between an atom of the substrate and one of the film.", "interface_dipole_eV": "How far joining raises the film's levels against the substrate's, from where a common vacuum level puts them."}, "search": ["the learned potential PET-MAD, with D3's dispersion, relaxed 32 placings, and has a work of separation of 1.05 J/m² for this one", "Li₃Sb ends, before relaxing and in one cell of its face, in Li₃Sb, Li₃Sb at 2.3 Å", "Ca₃PN ends, before relaxing and in one cell of its face, in Ca, CaPN at 1.7 Å"], "other_endings": [], "bonding": "shortest distance across 2.01 Å (N–Li, the film's atom first); contacts within 1.17 times their covalent radii and 0.7 Å of both atoms' shortest: N–Li 3.3 per nm² at 2.01 Å, Ca–Li 3.3 per nm² at 2.88 Å, Ca–Sb 3.3 per nm² at 3.36 Å", "structure": {"cell_A": [[4.614, 0.0, 0.0], [0.0, 6.526, 0.0], [0.0, 0.0, 60.48]], "symbols": "Li Li Li Sb Li Li Li Sb Li Li Li Sb Li Li Li Sb Li Li Li Sb Li Li Li Sb Li Li Li Sb Li Li Li Sb Li Li Li Sb Li Li Li Sb Ca Ca P N Ca Ca Ca P N Ca Ca Ca P N Ca Ca Ca P N Ca Ca Ca P N Ca Ca Ca P N Ca Ca Ca P N Ca", "substrate_atoms": 40, "positions_from_the_learned_potential_A": [[2.31, 3.26, 7.87], [0.01, 5.12, 7.55], [0.01, 1.41, 7.54], [2.31, 0.0, 7.6], [4.61, 6.53, 9.89], [2.31, 1.57, 9.9], [2.31, 4.96, 9.9], [0.0, 3.26, 9.78], [2.31, 3.26, 12.17], [0.0, 4.89, 12.17], [0.0, 1.63, 12.17], [2.31, 0.0, 12.17], [0.0, 0.0, 14.48], [2.31, 1.63, 14.48], [2.31, 4.89, 14.48], [0.0, 3.26, 14.48], [2.31, 3.26, 16.78], [0.0, 4.89, 16.78], [0.0, 1.63, 16.78], [2.31, 0.0, 16.78], [0.0, 0.0, 19.09], [2.31, 1.63, 19.09], [2.31, 4.89, 19.09], [0.0, 3.26, 19.09], [2.31, 3.26, 21.4], [0.0, 4.89, 21.4], [0.0, 1.63, 21.4], [2.31, 0.0, 21.4], [0.0, 0.0, 23.71], [2.31, 1.63, 23.71], [2.31, 4.89, 23.71], [0.0, 3.26, 23.71], [2.31, 3.56, 25.86], [4.61, 4.82, 26.0], [4.6, 1.62, 25.97], [2.3, 6.41, 26.06], [4.58, 6.36, 28.14], [2.28, 1.89, 27.68], [2.28, 4.29, 29.68], [4.58, 3.13, 28.36], [2.28, 1.54, 52.94], [4.58, 3.98, 52.06], [4.58, 0.49, 51.56], [2.28, 3.52, 51.91], [2.28, 5.48, 50.32], [2.28, 2.31, 49.92], [4.59, 0.36, 48.47], [4.58, 3.72, 48.37], [2.28, 0.43, 48.48], [2.28, 2.05, 46.8], [2.28, 5.31, 46.8], [4.59, 3.68, 45.12], [4.59, 0.41, 45.12], [2.28, 3.68, 45.12], [2.28, 5.31, 43.44], [2.28, 2.05, 43.44], [4.59, 0.41, 41.77], [4.59, 3.68, 41.77], [2.28, 0.41, 41.77], [2.28, 2.05, 40.09], [2.28, 5.31, 40.09], [4.59, 3.68, 38.41], [4.59, 0.41, 38.41], [2.28, 3.68, 38.41], [2.28, 5.31, 36.73], [2.28, 2.05, 36.73], [4.59, 0.36, 35.05], [4.58, 3.71, 35.18], [2.28, 0.44, 35.07], [2.29, 2.3, 33.61], [2.27, 5.5, 33.18], [4.59, 3.87, 31.55], [4.58, 0.48, 32.02], [2.28, 3.6, 31.62], [2.27, 1.55, 30.56]], "relaxed_positions_A": [[2.31, 3.26, 7.87], [0.01, 5.12, 7.55], [0.01, 1.41, 7.54], [2.31, 0.0, 7.6], [4.61, 6.53, 9.89], [2.31, 1.57, 9.9], [2.31, 4.96, 9.9], [0.0, 3.26, 9.78], [2.31, 3.26, 12.17], [0.0, 4.89, 12.17], [0.0, 1.63, 12.17], [2.31, 0.0, 12.17], [0.0, 0.0, 14.48], [2.31, 1.63, 14.48], [2.31, 4.89, 14.48], [0.0, 3.26, 14.48], [2.31, 3.26, 16.78], [0.0, 4.89, 16.78], [0.0, 1.63, 16.78], [2.31, 0.0, 16.78], [0.0, 0.0, 19.09], [2.31, 1.63, 19.09], [2.31, 4.89, 19.09], [0.0, 3.26, 19.09], [2.31, 3.26, 21.4], [0.0, 4.89, 21.4], [0.0, 1.63, 21.4], [2.31, 0.0, 21.4], [0.0, 0.0, 23.71], [2.31, 1.63, 23.71], [2.31, 4.89, 23.71], [0.0, 3.26, 23.71], [2.31, 3.63, 26.07], [4.61, 4.86, 25.98], [4.61, 1.63, 25.99], [2.3, 6.44, 26.04], [4.59, 6.28, 28.29], [2.29, 1.86, 27.75], [2.28, 4.29, 29.8], [4.59, 3.16, 28.34], [2.28, 1.47, 52.97], [4.59, 3.91, 52.09], [4.58, 0.43, 51.59], [2.28, 3.45, 51.94], [2.28, 5.41, 50.36], [2.28, 2.24, 49.95], [4.59, 0.3, 48.51], [4.58, 3.66, 48.4], [2.28, 0.37, 48.51], [2.28, 1.98, 46.83], [2.28, 5.24, 46.83], [4.59, 3.61, 45.15], [4.59, 0.35, 45.15], [2.28, 3.61, 45.15], [2.28, 5.24, 43.48], [2.28, 1.98, 43.48], [4.59, 0.35, 41.8], [4.59, 3.61, 41.8], [2.28, 0.35, 41.8], [2.28, 1.98, 40.12], [2.28, 5.24, 40.12], [4.59, 3.61, 38.45], [4.59, 0.35, 38.45], [2.28, 3.61, 38.45], [2.28, 5.24, 36.77], [2.28, 1.98, 36.77], [4.59, 0.29, 35.07], [4.59, 3.65, 35.14], [2.28, 0.38, 35.07], [2.28, 2.25, 33.66], [2.28, 5.45, 33.21], [4.59, 3.8, 31.64], [4.59, 0.35, 31.94], [2.28, 3.51, 31.66], [2.28, 1.51, 30.61]], "largest_force_eV_per_A": 0.013}, "notes_on_the_results": {"warnings": ["Alone, the slab of Ca₃PN has states deep in its gap, as a face that isn't fully reconstructed does. Its bare levels, the dipole and the work may therefore be far from a real surface's.", "The interface has rearranged, moving an atom of Li in Li₃Sb by 1.6 Å. The work includes that, and another search could end elsewhere."]}, "run_times": ["structure search with the learned potential PET-MAD and D3 (75 atoms): 149 s on 16 vCPUs (AMD EPYC).", "r²SCAN+rVV10 potentials and edges of a bulk crystal in our DFT code, 2 runs (4 to 5 atoms): 4 to 6 s each on 16 vCPUs (AMD EPYC).", "HSE06 band edges of a bulk crystal in our DFT code, 2 runs (4 to 5 atoms): 6 to 7 s each on 16 vCPUs (AMD EPYC).", "r²SCAN+rVV10 relaxation of a slab in our DFT code, 2 runs (40 to 75 atoms): 21 to 249 s each on 16 vCPUs (AMD EPYC).", "r²SCAN+rVV10 single point of a slab in our DFT code, 2 runs (40 to 75 atoms): 16 to 91 s each on 16 vCPUs (AMD EPYC).", "r²SCAN+rVV10 relaxation of a slab in our DFT code (35 atoms): 138 s on 16 vCPUs (Intel Xeon).", "r²SCAN+rVV10 single point of a slab in our DFT code (35 atoms): 64 s on 16 vCPUs (AMD EPYC)."]}